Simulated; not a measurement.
{"formula": "Ra4SrH10", "space_group": "R-3m", "property": "band gap", "method": {"name": "HSE06, without phonons or spin–orbit coupling, but for the values that name the coupling", "program": "dft", "known_error": "In our tests on 150 semiconductors to which it gave 1 to 4 eV, HSE06 missed the measured gap by 0.3 eV on average, and was up to about 1 eV too narrow in ionic ones."}, "notes": ["The change that spin–orbit coupling makes to the gap is from HSE06 made self-consistent with it.", "Coordinates of k are in the reciprocal axes of the conventional cell.", "The remaining notes are on the crystal's structure and ground state.", "Nearly all the compounds of Ra from which the hull is built are copies of like elements' compounds, so a missing competing phase is likelier than usual."], "values": {"band_gap_eV": 2.05, "gap_type": "indirect", "valence_top_at": "Γ", "conduction_bottom_at": "zone-boundary point k = (0, 0.5, 1)", "least_direct_gap_eV": 2.87, "least_direct_gap_at": "zone-boundary point k = (0, 0.5, 1)", "band_gap_with_spin_orbit_eV": 2.06, "least_direct_gap_with_spin_orbit_eV": 2.86}, "structure": {"cell": {"a": 4.546, "c": 55.536}, "sites": [["Ra", "6c", 0, 0, 0.2011], ["Ra", "6c", 0, 0, 0.3964], ["Sr", "3a", 0, 0, 0], ["H", "6c", 0, 0, 0.0452], ["H", "6c", 0, 0, 0.15], ["H", "6c", 0, 0, 0.2525], ["H", "6c", 0, 0, 0.346], ["H", "6c", 0, 0, 0.4478]], "relaxed_in": "r²SCAN", "starting_structure": "a guess, made by putting other elements into another crystal's structure, with its cell estimated from like compounds, by learned potentials and a fit to DFT's volumes"}, "ground_state": {"method": "r²SCAN", "program": "dft", "energy_above_hull_meV_per_atom": 49, "band_gap_eV": 1.47, "band_gap_with_spin_orbit_eV": 1.48, "magnetic_order": "none"}, "run_times": {"this_property": ["HSE06 single point with band energies (15 atoms, 49 k-points, bands at 3 k-points): 34 s on 32 vCPUs (Intel Xeon).", "HSE06 single point (15 atoms, 16 k-points): 8 s on 16 vCPUs (Intel Xeon).", "HSE06+SOC single point (15 atoms, 16 k-points): 4.0 min on 32 vCPUs (Intel Xeon).", "Together these used 2.4 vCPU-hours."]}}